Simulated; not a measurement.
{"material": "Pnma BeAl₂O₄(100) on Cmce P(010)", "family": "junctions of semiconductors and insulators", "design": {"substrate": "P", "film": "BeAl2O4", "fit": 1}, "method": "One abrupt interface between two stoichiometric slabs in vacuum, at 0 K, with the film strained to the substrate. Indices are on the axes of each space group's standard setting. Each crystal was relaxed beforehand in r²SCAN+rVV10 in VASP. The learned potential PET-MAD ranked its faces and endings, and with D3 chose the arrangement, and but for magnetic metals and some other magnets set the film's thinning and inner displacements and each slab's far face, which DFT holds as they are. r²SCAN+rVV10 in our DFT code (PAW, 480 eV, dipole correction) relaxed up to 6 Å on each side of the interface, and the same atoms of each slab alone, for up to three pairs of endings. The values are those of the pair with the highest work of separation less the cost of its two cuts, which is the potential's less what the bare slabs gain in DFT. Band edges are those of the unstrained bulk crystals in HSE06, plus any spin–orbit shift from r²SCAN in VASP, lined up by the atoms' potentials in each slab's middle, and followed to the interface along any field there.", "check_against_measurements": {"summary": "The valence offsets were compared with published measurements on 103 pairs, whatever face was measured, and the conduction offsets on 40, many of them derived from measured gaps. They were 0.91 and 0.93 eV off (root mean square). Half of the valence offsets were within 0.38 eV, but 19 missed by over 1 eV, and the worst by 3.9 eV. Sorted afterwards, those with a face that is said to be made neutral by a partly filled plane, or with a warning of a field, did no better than predicting no change, and those with a gap of over 6 eV were about 1.2 eV off. The work and the dipole are unchecked. About a fifth of the library was added after this comparison: most of its magnets, ordered alloys and semimetals, every crystal of over 24 atoms, and those with Pr, Nd or a noble gas.", "properties": {"valence offset": {"bar": "missed, with a mean error in a change of 0.92 eV, against a bar of 0.35 and 1.76 for predicting no change", "least_change_taken_as_resolved": "0.95 eV"}, "conduction offset": {"bar": "missed, with a mean error in a change of 0.70 eV, against a bar of 0.35 and 1.42 for predicting no change", "least_change_taken_as_resolved": "0.95 eV"}}}, "known_limit": "Our DFT code often warns that a k-mesh, which is shifted off Γ, lacks the crystal's symmetry. For 107 bulk crystals with that warning, the HSE06 gaps were within 0.1 eV of VASP's. Its effect on the slabs is untested.", "warnings": ["Only those faces of BeAl₂O₄ that have small cells were tried, so it may have one of lower energy.", "Nothing tests how far the two crystals would react in time, or whether this interface could be grown. Other faces, endings or oxygen contents can give very different values."], "caution": "Some of these results are doubtful; see the notes after them.", "substrate": {"formula": "P", "space_group": "Cmce", "lattice_lengths_A": [3.287, 10.659, 4.484], "face": "(010)", "cells_in_the_ending": 1, "outer_planes_before_relaxing": "P₂, P₂ at 2.1 Å", "hse06_gap_eV": 0.39, "r2scan_rvv10_gap_without_spin_orbit_coupling_eV": 0.01, "spin_orbit_coupling_included": false, "bare_ionisation_energy_eV": 4.66, "bare_electron_affinity_eV": 4.27}, "film": {"formula": "BeAl2O4", "space_group": "Pnma", "lattice_lengths_A": [9.377, 5.46, 4.415], "face": "(100)", "cells_in_the_ending": 1, "outer_planes_before_relaxing": "Al, O₂ at 0.6 Å, BeO₂ at 1.4 Å, Al₂ at 2.1 Å", "on_the_relaxed_bare_face": "each element's outermost atom lies at a depth of 0.0 Å for O, 0.0 Å for Al and 0.6 Å for Be", "note": "The lattice lengths are the unstrained crystal's, and the bare levels the strained film's.", "hse06_gap_eV": 8.41, "r2scan_rvv10_gap_without_spin_orbit_coupling_eV": 7.38, "spin_orbit_coupling_included": false, "bare_ionisation_energy_eV": 7.61, "bare_electron_affinity_eV": -0.8}, "fit": "3 cells of BeAl₂O₄(100) on 5 of P(010), with [001] along [001], in 73.7 Å² and 268 atoms; the film is strained by +1.6% and +0.3% in the plane and −0.3% along its normal", "values": {"valence_offset_eV": -1.93, "conduction_offset_eV": 6.08, "work_of_separation_J_per_m2": 0.65, "shortest_distance_across_A": 2.62, "interface_dipole_eV": 1.01, "alignment": "straddling (type I), with the lower conduction edge in P and the higher valence edge in P"}, "standard_errors": {}, "definitions": {"valence_offset_eV": "The film's valence edge less the substrate's.", "conduction_offset_eV": "The film's conduction edge less the substrate's.", "work_of_separation_J_per_m2": "The energy to part the interface into two relaxed slabs, with the film still strained.", "shortest_distance_across_A": "The shortest distance between an atom of the substrate and one of the film.", "interface_dipole_eV": "How far joining raises the film's levels against the substrate's, from where a common vacuum level puts them."}, "search": ["the learned potential PET-MAD, with D3's dispersion, relaxed 32 placings, and has a work of separation of 0.82 J/m² for this one", "P ends, before relaxing and in one cell of its face, in P₂, P₂ at 2.1 Å", "BeAl₂O₄ ends, before relaxing and in one cell of its face, in Al, O₂ at 0.6 Å, BeO₂ at 1.4 Å, Al₂ at 2.1 Å"], "other_endings": [], "bonding": "shortest distance across 2.62 Å (Al–P, the film's atom first); contacts within 1.17 times their covalent radii and 0.7 Å of both atoms' shortest: Al–P 1.4 per nm² at 2.62 Å", "structure": {"cell_A": [[0.0, 4.484, 0.0], [-16.436, 0.0, 0.0], [0.0, 0.0, 57.6]], "symbols": "P P P P P P P P P P P P P P P P P P P P P P P P P P P P P P P P P P P P P P P P P P P P P P P P P P P P P P P P P P P P P P P P P P P P P P P P P P P P P P P P P P P P P P P P P P P P P P P P P P P P Al O O Be O O Al Al O O Be O O Al Al O O Be O O Al Al O O Be O O Al Al O O Be O O Al Al O O Be O O Al Al O O Be O O Al Al O O Be O O Al Al O O Be O O Al Al O O Be O O Al Al O O Be O O Al Al O O Be O O Al Al O O Be O O Al Al O O Be O O Al Al O O Be O O Al Al O O Be O O Al Al O O Be O O Al Al O O Be O O Al Al O O Be O O Al Al O O Be O O Al Al O O Be O O Al Al O O Be O O Al Al O O Be O O Al Al O O Be O O Al", "substrate_atoms": 100, "positions_from_the_learned_potential_A": [[-11.51, 1.89, 7.3], [-13.16, 0.44, 7.3], [-11.51, 2.67, 9.39], [-13.16, 4.14, 9.39], [-13.15, 1.85, 12.61], [-11.5, 0.39, 12.61], [-13.15, 2.63, 14.72], [-11.5, 4.1, 14.72], [-11.5, 1.85, 17.94], [-13.15, 0.39, 17.94], [-11.5, 2.63, 20.05], [-13.15, 4.1, 20.05], [-13.15, 1.85, 23.27], [-11.5, 0.39, 23.27], [-13.15, 2.63, 25.38], [-11.5, 4.1, 25.38], [-11.49, 1.69, 28.5], [-13.14, 0.23, 28.59], [-11.47, 2.4, 30.62], [-13.14, 3.85, 30.66], [-8.23, 1.89, 7.3], [-9.87, 0.44, 7.3], [-8.23, 2.67, 9.39], [-9.87, 4.14, 9.39], [-9.86, 1.85, 12.61], [-8.22, 0.39, 12.61], [-9.86, 2.63, 14.72], [-8.22, 4.1, 14.72], [-8.22, 1.85, 17.94], [-9.86, 0.39, 17.94], [-8.22, 2.63, 20.05], [-9.86, 4.1, 20.05], [-9.86, 1.85, 23.27], [-8.22, 0.39, 23.27], [-9.86, 2.63, 25.38], [-8.22, 4.1, 25.38], [-8.2, 1.67, 28.5], [-9.85, 0.19, 28.57], [-8.24, 2.4, 30.59], [-9.86, 3.9, 30.68], [-4.94, 1.89, 7.3], [-6.58, 0.44, 7.3], [-4.94, 2.67, 9.39], [-6.58, 4.14, 9.39], [-6.57, 1.85, 12.61], [-4.93, 0.39, 12.61], [-6.57, 2.63, 14.72], [-4.93, 4.1, 14.72], [-4.93, 1.85, 17.94], [-6.57, 0.39, 17.94], [-4.93, 2.63, 20.05], [-6.57, 4.1, 20.05], [-6.57, 1.85, 23.27], [-4.93, 0.39, 23.27], [-6.57, 2.63, 25.38], [-4.93, 4.1, 25.38], [-4.92, 1.78, 28.73], [-6.52, 0.26, 28.69], [-4.92, 2.47, 30.89], [-6.65, 3.89, 30.77], [-1.65, 1.89, 7.3], [-3.3, 0.44, 7.3], [-1.65, 2.67, 9.39], [-3.3, 4.14, 9.39], [-3.29, 1.85, 12.61], [-1.64, 0.39, 12.61], [-3.29, 2.63, 14.72], [-1.64, 4.1, 14.72], [-1.64, 1.85, 17.94], [-3.29, 0.39, 17.94], [-1.64, 2.63, 20.05], [-3.29, 4.1, 20.05], [-3.29, 1.85, 23.27], [-1.64, 0.39, 23.27], [-3.29, 2.63, 25.38], [-1.64, 4.1, 25.38], [-1.65, 1.67, 28.5], [-3.32, 0.26, 28.69], [-1.6, 2.4, 30.59], [-3.19, 3.89, 30.77], [-14.8, 1.89, 7.3], [-0.01, 0.44, 7.3], [-14.8, 2.67, 9.39], [-0.01, 4.14, 9.39], [0.0, 1.85, 12.61], [-14.79, 0.39, 12.61], [0.0, 2.63, 14.72], [-14.79, 4.1, 14.72], [-14.79, 1.85, 17.94], [0.0, 0.39, 17.94], [-14.79, 2.63, 20.05], [0.0, 4.1, 20.05], [0.0, 1.85, 23.27], [-14.79, 0.39, 23.27], [0.0, 2.63, 25.38], [-14.79, 4.1, 25.38], [-14.79, 1.69, 28.5], [-16.43, 0.19, 28.57], [-14.81, 2.4, 30.62], [-16.42, 3.9, 30.68], [-4.91, 2.91, 50.28], [-8.94, 3.73, 50.3], [-6.37, 3.73, 50.3], [-7.65, 2.97, 49.73], [-7.65, 1.45, 49.48], [-4.91, 1.45, 49.4], [-8.95, 0.43, 48.79], [-6.35, 0.43, 48.79], [-7.65, 3.76, 48.12], [-4.91, 3.89, 47.97], [-4.91, 2.33, 47.73], [-3.64, 1.53, 47.2], [-6.18, 1.53, 47.2], [-7.65, 2.61, 46.66], [-4.91, 0.35, 46.21], [-8.94, 3.77, 45.62], [-6.37, 3.78, 45.62], [-7.65, 0.08, 44.96], [-7.65, 1.67, 44.94], [-4.91, 1.46, 44.72], [-9.02, 2.62, 44.09], [-6.28, 2.62, 44.09], [-7.66, 3.78, 43.46], [-4.92, 3.58, 43.25], [-4.92, 0.68, 43.23], [-3.63, 1.47, 42.57], [-6.19, 1.47, 42.57], [-7.65, 0.41, 41.97], [-4.91, 2.65, 41.54], [-8.94, 3.71, 40.94], [-6.37, 3.72, 40.94], [-7.66, 2.92, 40.28], [-7.65, 1.34, 40.26], [-4.92, 1.54, 40.05], [-9.02, 0.38, 39.42], [-6.28, 0.38, 39.42], [-7.65, 3.71, 38.79], [-4.91, 3.91, 38.58], [-4.91, 2.33, 38.55], [-3.63, 1.54, 37.89], [-6.2, 1.53, 37.89], [-7.65, 2.6, 37.27], [-4.91, 0.37, 36.84], [-8.92, 3.78, 36.29], [-6.38, 3.79, 36.28], [-7.66, 0.1, 35.69], [-7.65, 1.68, 35.58], [-4.91, 1.52, 35.39], [-9.07, 2.63, 34.71], [-6.23, 2.66, 34.72], [-7.65, 3.72, 34.09], [-4.91, 3.67, 33.97], [-4.91, 0.73, 33.84], [-3.61, 1.48, 33.25], [-6.22, 1.48, 33.25], [-7.63, 0.56, 32.96], [-15.87, 2.91, 50.28], [-3.46, 3.73, 50.3], [-0.89, 3.73, 50.3], [-2.18, 2.97, 49.73], [-2.17, 1.45, 49.48], [-15.87, 1.45, 49.4], [-3.48, 0.43, 48.79], [-0.87, 0.43, 48.79], [-2.18, 3.76, 48.12], [-15.87, 3.89, 47.97], [-15.87, 2.33, 47.73], [-14.6, 1.53, 47.2], [-0.7, 1.53, 47.2], [-2.17, 2.61, 46.66], [-15.87, 0.35, 46.21], [-3.46, 3.77, 45.62], [-0.89, 3.78, 45.62], [-2.17, 0.08, 44.96], [-2.17, 1.67, 44.94], [-15.87, 1.46, 44.72], [-3.54, 2.62, 44.09], [-0.8, 2.62, 44.09], [-2.18, 3.78, 43.46], [-15.87, 3.58, 43.25], [-15.88, 0.68, 43.23], [-14.59, 1.47, 42.57], [-0.72, 1.47, 42.57], [-2.17, 0.41, 41.97], [-15.87, 2.65, 41.54], [-3.46, 3.71, 40.94], [-0.89, 3.72, 40.94], [-2.18, 2.92, 40.28], [-2.18, 1.34, 40.26], [-15.87, 1.54, 40.05], [-3.54, 0.38, 39.42], [-0.8, 0.38, 39.42], [-2.17, 3.71, 38.79], [-15.87, 3.91, 38.58], [-15.86, 2.33, 38.55], [-14.59, 1.54, 37.89], [-0.72, 1.53, 37.89], [-2.17, 2.6, 37.27], [-15.87, 0.35, 36.84], [-3.44, 3.79, 36.28], [-0.91, 3.78, 36.29], [-2.17, 0.1, 35.69], [-2.18, 1.68, 35.58], [-15.88, 1.49, 35.39], [-3.59, 2.67, 34.72], [-0.76, 2.63, 34.71], [-2.17, 3.72, 34.09], [-15.86, 3.63, 33.99], [-15.87, 0.68, 33.84], [-14.55, 1.4, 33.27], [-0.75, 1.41, 33.25], [-2.2, 0.56, 32.96], [-10.39, 2.91, 50.28], [-14.42, 3.73, 50.3], [-11.85, 3.73, 50.3], [-13.13, 2.97, 49.73], [-13.13, 1.45, 49.48], [-10.39, 1.45, 49.4], [-14.43, 0.43, 48.79], [-11.83, 0.43, 48.79], [-13.13, 3.76, 48.12], [-10.39, 3.89, 47.97], [-10.39, 2.33, 47.73], [-9.12, 1.53, 47.2], [-11.66, 1.53, 47.2], [-13.13, 2.61, 46.66], [-10.39, 0.35, 46.21], [-14.41, 3.77, 45.62], [-11.85, 3.78, 45.62], [-13.12, 0.08, 44.96], [-13.13, 1.67, 44.94], [-10.39, 1.46, 44.72], [-14.5, 2.62, 44.09], [-11.76, 2.62, 44.09], [-13.14, 3.78, 43.46], [-10.4, 3.58, 43.25], [-10.4, 0.68, 43.23], [-9.11, 1.47, 42.57], [-11.67, 1.47, 42.57], [-13.13, 0.41, 41.97], [-10.39, 2.65, 41.54], [-14.41, 3.71, 40.94], [-11.85, 3.72, 40.94], [-13.14, 2.92, 40.28], [-13.13, 1.34, 40.26], [-10.39, 1.54, 40.05], [-14.5, 0.38, 39.42], [-11.76, 0.38, 39.42], [-13.13, 3.71, 38.79], [-10.39, 3.91, 38.58], [-10.38, 2.33, 38.55], [-9.11, 1.54, 37.89], [-11.68, 1.53, 37.89], [-13.13, 2.59, 37.28], [-10.39, 0.35, 36.84], [-14.4, 3.77, 36.3], [-11.86, 3.77, 36.3], [-13.13, 0.08, 35.71], [-13.13, 1.65, 35.6], [-10.38, 1.48, 35.39], [-14.55, 2.62, 34.73], [-11.71, 2.61, 34.73], [-13.13, 3.67, 34.12], [-10.4, 3.63, 33.99], [-10.39, 0.68, 33.84], [-9.08, 1.41, 33.25], [-11.72, 1.4, 33.27], [-13.13, 0.5, 32.99]], "relaxed_positions_A": [[-11.51, 1.89, 7.3], [-13.16, 0.44, 7.3], [-11.51, 2.67, 9.39], [-13.16, 4.14, 9.39], [-13.15, 1.85, 12.61], [-11.5, 0.39, 12.61], [-13.15, 2.63, 14.72], [-11.5, 4.1, 14.72], [-11.5, 1.85, 17.94], [-13.15, 0.39, 17.94], [-11.5, 2.63, 20.05], [-13.15, 4.1, 20.05], [-13.15, 1.85, 23.27], [-11.5, 0.39, 23.27], [-13.15, 2.63, 25.38], [-11.5, 4.1, 25.38], [-11.49, 1.71, 28.52], [-13.14, 0.25, 28.6], [-11.47, 2.42, 30.66], [-13.14, 3.87, 30.7], [-8.23, 1.89, 7.3], [-9.87, 0.44, 7.3], [-8.23, 2.67, 9.39], [-9.87, 4.14, 9.39], [-9.86, 1.85, 12.61], [-8.22, 0.39, 12.61], [-9.86, 2.63, 14.72], [-8.22, 4.1, 14.72], [-8.22, 1.85, 17.94], [-9.86, 0.39, 17.94], [-8.22, 2.63, 20.05], [-9.86, 4.1, 20.05], [-9.86, 1.85, 23.27], [-8.22, 0.39, 23.27], [-9.86, 2.63, 25.38], [-8.22, 4.1, 25.38], [-8.21, 1.71, 28.51], [-9.86, 0.22, 28.58], [-8.25, 2.43, 30.62], [-9.86, 3.93, 30.72], [-4.94, 1.89, 7.3], [-6.58, 0.44, 7.3], [-4.94, 2.67, 9.39], [-6.58, 4.14, 9.39], [-6.57, 1.85, 12.61], [-4.93, 0.39, 12.61], [-6.57, 2.63, 14.72], [-4.93, 4.1, 14.72], [-4.93, 1.85, 17.94], [-6.57, 0.39, 17.94], [-4.93, 2.63, 20.05], [-6.57, 4.1, 20.05], [-6.57, 1.85, 23.27], [-4.93, 0.39, 23.27], [-6.57, 2.63, 25.38], [-4.93, 4.1, 25.38], [-4.92, 1.82, 28.74], [-6.52, 0.3, 28.7], [-4.92, 2.51, 30.93], [-6.66, 3.93, 30.79], [-1.65, 1.89, 7.3], [-3.3, 0.44, 7.3], [-1.65, 2.67, 9.39], [-3.3, 4.14, 9.39], [-3.29, 1.85, 12.61], [-1.64, 0.39, 12.61], [-3.29, 2.63, 14.72], [-1.64, 4.1, 14.72], [-1.64, 1.85, 17.94], [-3.29, 0.39, 17.94], [-1.64, 2.63, 20.05], [-3.29, 4.1, 20.05], [-3.29, 1.85, 23.27], [-1.64, 0.39, 23.27], [-3.29, 2.63, 25.38], [-1.64, 4.1, 25.38], [-1.64, 1.7, 28.51], [-3.33, 0.3, 28.7], [-1.6, 2.43, 30.61], [-3.19, 3.93, 30.79], [-14.8, 1.89, 7.3], [-0.01, 0.44, 7.3], [-14.8, 2.67, 9.39], [-0.01, 4.14, 9.39], [0.0, 1.85, 12.61], [-14.79, 0.39, 12.61], [0.0, 2.63, 14.72], [-14.79, 4.1, 14.72], [-14.79, 1.85, 17.94], [0.0, 0.39, 17.94], [-14.79, 2.63, 20.05], [0.0, 4.1, 20.05], [0.0, 1.85, 23.27], [-14.79, 0.39, 23.27], [0.0, 2.63, 25.38], [-14.79, 4.1, 25.38], [-14.79, 1.71, 28.52], [-16.43, 0.22, 28.58], [-14.82, 2.42, 30.66], [-16.42, 3.93, 30.72], [-4.92, 2.9, 50.31], [-8.94, 3.71, 50.34], [-6.37, 3.71, 50.34], [-7.66, 2.95, 49.77], [-7.65, 1.44, 49.52], [-4.91, 1.44, 49.44], [-8.96, 0.41, 48.83], [-6.35, 0.41, 48.82], [-7.66, 3.74, 48.16], [-4.91, 3.88, 48.01], [-4.91, 2.32, 47.77], [-3.65, 1.52, 47.24], [-6.18, 1.52, 47.24], [-7.65, 2.59, 46.69], [-4.91, 0.34, 46.25], [-8.94, 3.76, 45.66], [-6.37, 3.76, 45.66], [-7.65, 0.07, 45.0], [-7.65, 1.65, 44.97], [-4.91, 1.45, 44.76], [-9.02, 2.61, 44.13], [-6.28, 2.61, 44.13], [-7.66, 3.77, 43.5], [-4.92, 3.56, 43.29], [-4.92, 0.66, 43.26], [-3.63, 1.46, 42.6], [-6.2, 1.45, 42.6], [-7.65, 0.39, 42.01], [-4.91, 2.63, 41.58], [-8.94, 3.7, 40.98], [-6.37, 3.7, 40.98], [-7.66, 2.91, 40.32], [-7.66, 1.32, 40.3], [-4.92, 1.53, 40.09], [-9.02, 0.37, 39.46], [-6.28, 0.37, 39.46], [-7.65, 3.69, 38.83], [-4.91, 3.9, 38.61], [-4.91, 2.31, 38.59], [-3.63, 1.52, 37.93], [-6.2, 1.52, 37.93], [-7.66, 2.58, 37.33], [-4.92, 0.36, 36.9], [-8.92, 3.77, 36.32], [-6.38, 3.78, 36.32], [-7.66, 0.09, 35.76], [-7.65, 1.66, 35.61], [-4.91, 1.51, 35.42], [-9.07, 2.63, 34.75], [-6.23, 2.66, 34.77], [-7.65, 3.7, 34.13], [-4.91, 3.67, 34.01], [-4.91, 0.73, 33.89], [-3.61, 1.48, 33.28], [-6.22, 1.48, 33.29], [-7.62, 0.56, 33.05], [-15.87, 2.9, 50.31], [-3.46, 3.71, 50.34], [-0.89, 3.71, 50.34], [-2.18, 2.95, 49.77], [-2.18, 1.44, 49.52], [-15.87, 1.44, 49.44], [-3.48, 0.41, 48.83], [-0.87, 0.41, 48.82], [-2.18, 3.74, 48.16], [-15.87, 3.88, 48.01], [-15.87, 2.32, 47.77], [-14.6, 1.52, 47.24], [-0.7, 1.52, 47.24], [-2.18, 2.59, 46.69], [-15.87, 0.34, 46.25], [-3.46, 3.76, 45.66], [-0.89, 3.76, 45.66], [-2.17, 0.07, 45.0], [-2.17, 1.65, 44.97], [-15.87, 1.45, 44.76], [-3.54, 2.61, 44.13], [-0.81, 2.61, 44.13], [-2.18, 3.77, 43.5], [-15.88, 3.56, 43.29], [-15.88, 0.66, 43.26], [-14.59, 1.46, 42.6], [-0.72, 1.45, 42.6], [-2.18, 0.39, 42.01], [-15.87, 2.63, 41.58], [-3.46, 3.7, 40.98], [-0.89, 3.7, 40.98], [-2.18, 2.91, 40.32], [-2.18, 1.32, 40.3], [-15.87, 1.53, 40.09], [-3.54, 0.37, 39.46], [-0.8, 0.37, 39.46], [-2.17, 3.69, 38.83], [-15.87, 3.9, 38.61], [-15.86, 2.31, 38.59], [-14.59, 1.52, 37.93], [-0.72, 1.52, 37.93], [-2.17, 2.58, 37.33], [-15.87, 0.34, 36.89], [-3.45, 3.78, 36.32], [-0.9, 3.77, 36.32], [-2.17, 0.09, 35.76], [-2.18, 1.66, 35.61], [-15.88, 1.47, 35.42], [-3.59, 2.66, 34.77], [-0.76, 2.63, 34.75], [-2.17, 3.7, 34.13], [-15.87, 3.62, 34.02], [-15.88, 0.67, 33.86], [-14.55, 1.39, 33.29], [-0.75, 1.41, 33.27], [-2.21, 0.56, 33.05], [-10.39, 2.9, 50.31], [-14.42, 3.71, 50.34], [-11.85, 3.71, 50.34], [-13.13, 2.95, 49.77], [-13.13, 1.44, 49.52], [-10.39, 1.44, 49.44], [-14.43, 0.41, 48.83], [-11.83, 0.41, 48.82], [-13.13, 3.74, 48.16], [-10.39, 3.88, 48.01], [-10.39, 2.32, 47.77], [-9.12, 1.52, 47.24], [-11.66, 1.52, 47.24], [-13.13, 2.59, 46.69], [-10.39, 0.34, 46.25], [-14.42, 3.76, 45.66], [-11.85, 3.76, 45.66], [-13.13, 0.07, 45.0], [-13.13, 1.65, 44.97], [-10.39, 1.45, 44.76], [-14.5, 2.61, 44.13], [-11.76, 2.61, 44.13], [-13.14, 3.77, 43.5], [-10.4, 3.56, 43.29], [-10.4, 0.66, 43.26], [-9.11, 1.46, 42.6], [-11.67, 1.45, 42.6], [-13.13, 0.39, 42.01], [-10.39, 2.63, 41.58], [-14.42, 3.7, 40.98], [-11.85, 3.7, 40.98], [-13.14, 2.91, 40.32], [-13.13, 1.32, 40.3], [-10.4, 1.53, 40.09], [-14.5, 0.37, 39.46], [-11.76, 0.37, 39.46], [-13.13, 3.69, 38.83], [-10.39, 3.9, 38.61], [-10.39, 2.31, 38.59], [-9.11, 1.52, 37.93], [-11.68, 1.52, 37.93], [-13.13, 2.57, 37.33], [-10.4, 0.34, 36.89], [-14.41, 3.76, 36.33], [-11.86, 3.76, 36.33], [-13.13, 0.07, 35.76], [-13.13, 1.63, 35.62], [-10.39, 1.47, 35.42], [-14.55, 2.61, 34.77], [-11.71, 2.61, 34.77], [-13.13, 3.65, 34.15], [-10.4, 3.62, 34.02], [-10.39, 0.67, 33.86], [-9.08, 1.41, 33.27], [-11.71, 1.39, 33.29], [-13.13, 0.5, 33.07]], "largest_force_eV_per_A": 0.063}, "notes_on_the_results": {"warnings": ["r²SCAN all but closes P's gap, so its edges are less sure."]}, "run_times": ["structure search with the learned potential PET-MAD and D3 (268 atoms): 1,019 s on 16 vCPUs (AMD EPYC).", "r²SCAN+rVV10 potentials and edges of a bulk crystal in our DFT code, 2 runs (4 to 28 atoms): 4 to 6 s each on 16 vCPUs (AMD EPYC).", "HSE06 band edges of a bulk crystal in our DFT code, 2 runs (4 to 28 atoms): 7 to 11 s each on 16 vCPUs (AMD EPYC).", "r²SCAN+rVV10 relaxation of a slab in our DFT code, 3 runs (100 to 268 atoms): 109 to 2,980 s each on 16 vCPUs (Intel Xeon).", "r²SCAN+rVV10 single point of a slab in our DFT code, 3 runs (100 to 268 atoms): 90 to 333 s each on 16 vCPUs (Intel Xeon)."]}